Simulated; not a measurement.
{"formula": "Cs4Pa3Si4O17", "space_group": "C2/m", "property": "orbital make-up of the electronic states", "method": {"name": "r²SCAN, with Löwdin's projections of the states", "program": "our DFT code", "known_error": "In our tests on 61 crystals, our DFT code and VASP agreed within 0.05 eV on a centre and 1 point on a share nine times in ten, but another choice of orbitals often changes a share by 10 to 60% of itself, and typically moves a centre by 0.1 eV, or by 0.3 for an early metal's d and 0.7 for a metal's p."}, "notes": ["Our DFT code projects the states on free atoms' orbitals, made orthogonal by Löwdin's method, and our own script averages over energy, so counts and shares are approximate.", "A shell's centre is the mean energy of the middle 80% of its filled states, over all its element's atoms, and its marks are the means around their 10% and 90% points. Its count includes its share of the bonds, so a formally empty shell has one too.", "Energies are from the Fermi level, and states are counted down to −12 eV, or −17 for Cs 5p. A shell may have gaps between its marks, so its centre is a mean and needn't be a level. Weight in a distant band can pull a mark far out, and the centre too.", "In reality the 5f states of Pa are much changed by spin–orbit coupling and by correlation, which are left out, so their figures are only a rough guide.", "Densities of states are of both spins, and are converged to about 5%, except beside narrow peaks and in dips. Those at the Fermi level are averaged over about 0.1 eV, so beside a steep edge they take in its tail.", "The empty d shell of Cs isn't projected on, though those of Ca, Sr and Ba are. So the other atoms' figures take in part of that weight, and can read up to about a fifth higher than they would beside one of those three.", "Most metals' empty p shells aren't projected on, so their neighbours' counts and shares take in part of that weight.", "The d shell of Pa is wide enough to take in part of the neighbours' states, so its weight in the filled states and at the Fermi level can be too high.", "These states are calculated without spin–orbit coupling, which would split Cs 5p.", "The remaining notes are on the crystal's structure and ground state.", "Few compounds of Pa have been made, so a missing competing phase is likelier than usual.", "A partly filled 5f shell has several states in r²SCAN, and a calculation can end in one that is up to 0.1 eV per atom above the lowest, with another gap and another ranking of the magnetic orders.", "r²SCAN can give a metal moments that are too large, or that the real one lacks, and can choose the wrong order."], "caution": "Some of these results are doubtful; see the notes after them.", "structure": {"cell": {"a": 11.699, "b": 7.594, "c": 11.998, "beta": 107.54}, "sites": [["Cs", "4i", 0.3171, 0, 0.4823], ["Cs", "4i", 0.3503, 0, 0.0782], ["Pa", "2a", 0, 0, 0], ["Pa", "4i", 0.0508, 0, 0.6873], ["Si", "8j", 0.1602, 0.2947, 0.2335], ["O", "2c", 0, 0, 0.5], ["O", "4i", 0.0954, 0, 0.8772], ["O", "4i", 0.3863, 0, 0.7857], ["O", "8j", 0.091, 0.2024, 0.3172], ["O", "8j", 0.1239, 0.204, 0.105], ["O", "8j", 0.1959, 0.2046, 0.7029]], "relaxed_in": "r²SCAN", "starting_structure": "a guess, made by putting other elements into another crystal's structure, and relaxing or resizing it with learned potentials"}, "values": {"filled_shells": {"Cs 5p": {"electrons_per_atom": 5.9, "centre_eV": -10.06, "lower_mark_eV": -10.5, "upper_mark_eV": -9.2}, "Pa 6d": {"electrons_per_atom": 1.6, "centre_eV": -6.45, "lower_mark_eV": -8.8, "upper_mark_eV": -4.9}, "Pa 5f": {"electrons_per_atom": 1.6, "centre_eV": -4.29, "lower_mark_eV": -6.7, "upper_mark_eV": 0.0}, "Si 3p": {"electrons_per_atom": 0.9, "centre_eV": -7.52, "lower_mark_eV": -10.1, "upper_mark_eV": -5.5}, "O 2p": {"electrons_per_atom": 4.9, "centre_eV": -5.69, "lower_mark_eV": -8.4, "upper_mark_eV": -4.1}}, "states_at_the_fermi_level_per_eV_per_atom": 0.4, "mean_states_per_eV_per_atom_in_ranges_from_the_fermi_level": {"−1.5 to 0 eV": 0.024, "−0.3 to 0 eV": 0.12, "0 to 0.3 eV": 0.24, "0 to 1.5 eV": 0.66}, "shares_at_the_fermi_level_percent": {"Pa 5f": 99}, "states_at_the_fermi_level_per_eV_per_atom_of_its_element": {"Pa 6d": 0.003, "Pa 5f": 3.69, "Si 3p": 0.001, "O 2p": 0.001}}, "ground_state": {"method": "r²SCAN", "program": "our DFT code", "energy_above_hull_meV_per_atom": 0, "magnetic_order": "ferromagnetic", "kind_of_order_is_decided_in_this_method": false}, "notes_on_the_results": {"notes": ["What a shell has below the lowest energy that is counted, as in the 2s bands of N, O and F, is left out, so its count can be short. That limit may run through a band here, so the marks and centres of Si 3p may depend on it.", "Within 1.5 eV of the Fermi level the density of states, per eV and atom and averaged over about 0.1 eV, is highest (2.13) at +1.20 eV. It stays above half of that from +1.07 to +1.38 eV. Unaveraged, it is under 0.002, as in a gap or a very light band, from about −3.47 to −0.07 eV.", "The remaining notes are on the crystal's structure and ground state.", "The ground state's moments on protactinium are the spins alone, without the orbital moments that spin–orbit coupling brings. The real moments on protactinium, and their order, may be quite different, or they may vanish.", "The magnetic order is undecided, since the lowest states are too close to rank with confidence.", "The ground state's Fermi level lies less than 0.1 eV above a gap of about 3.4 eV, with 1 electron between them for every 28 atoms. A functional without exact exchange, or a high symmetry, can spread out a carrier that the real crystal traps. r²SCAN puts the filled 5f levels of protactinium too high and the empty ones too low, which can close a gap, and then makes its magnetic order unreliable. Such salts are usually insulators, so the real crystal may well have a gap."]}, "run_times": {"this_property": ["Our DFT code, r²SCAN single point with density of states (28 atoms, 108 k-points, 726-point k-mesh for the density of states, spin-polarised): 6.1 min on 16 vCPUs (Intel Xeon)."]}}